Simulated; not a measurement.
{"property": "how strain changes a point defect's energies", "host": "monoclinic ZrO2", "formula": "ZrO2", "defect": "an interstitial O paired with an interstitial O", "symbol": "O_i–O_i", "method": "Plane-wave PAW DFT, in a supercell of 144 sites with one k-point away from Γ, Gaussian smearing of 0.01 eV and no symmetry, at 0 K and without vibrations, dispersion or spin–orbit coupling. Each charge starts from its own lowest site, structure and spin, which a search of many sites, rebonded shapes and random moves had found in r²SCAN and HSE06, without strain and with an older build. HSE06 relaxed the atoms to 0.005 eV/Å without strain, and to 0.01 at each strain of the series. DD-r²SCAN and r²SCAN each moved the atoms again, without strain. Each method has its own lattice and elastic constants, and its cutoff's middle is 510 eV in HSE06, 570 eV in DD-r²SCAN and 570 eV in r²SCAN. DD-r²SCAN is a dielectric-dependent global hybrid on r²SCAN, whose 20.6% of exact exchange is the inverse of r²SCAN's optical permittivity. Each relaxed cell was searched for lower electronic states, with an open shell's net spin held. A strained one starts from the unstrained structure and magnetic order, so another form may come lower under strain. Dipoles come from the stress less the perfect supercell's, averaged over the defect's own symmetry. Charged formation energies have Kumagai and Oba's correction, with r²SCAN's static permittivity and its slope in the strain. Their dipoles take the band edge's own slope, in place of the program's estimated offset.", "known_error": "Against measurements, and as a share of their mean size, HSE06 missed the volumes of 12 dopants in Si, Ge, GaAs and diamond by 20% on average, the pressure shifts of 16 levels in Si, Ge, GaAs and InP by 19%, and the traceless dipoles of 6 defects in Si and diamond by 26%, with every clear sign right. Most of those levels' shifts are largely the band's own. No other host was checked, and so no oxide or nitride.", "definitions": "Strain and stress are positive in tension. The conventional cell's a lies along x and its b in the plane of x and y, and tensors are listed as xx, yy, zz, yz, xz and xy. The elastic dipole is minus the formation energy's slope in the strain, with the atoms' chemical potentials fixed. The relaxation volume is that energy's slope in the pressure, where 1 Å³ is 6.24 meV/GPa. It's the crystal's change of volume at a fixed number of sites. An atom's listed neighbours are only its nearest, and may leave out bonds that are over about a tenth longer. A charged defect's values depend on where its electrons go, and have the Fermi level tied to the valence band's top unless they name the conduction band. Where a strain splits either edge, dipoles and slopes take its mean, while the series takes the highest valence state and the lowest conduction one. Under biaxial strain the crystal is a film on the named plane with a free face, and under uniaxial stress a bar along the named direction with free sides, both by linear elasticity. The values hold only for the printed form and its copies under the host's symmetry. Any form on an unlike site or along an unlike bond wasn't strained, though it can lie close in energy and have slopes of the other sign.", "notes": ["By the search it can also take the charge -4, -2 and 0, at which it wasn't strained.", "All the methods share a supercell and k-point that needn't have the host's symmetry. Where an unpaired electron has nearly equal orbitals to choose from, that can pick one or turn the dipole."], "host_crystal": {"space_group": "P2_1/c", "a_b_c_Å": {"HSE06": [5.15, 5.197, 5.323], "DD-r²SCAN": [5.135, 5.199, 5.305], "r²SCAN": [5.153, 5.225, 5.33]}, "β_in_HSE06_degrees": 99.6, "volume_per_atom_Å3": {"HSE06": 11.71, "DD-r²SCAN": 11.65, "r²SCAN": 11.8}, "bulk_modulus_GPa": {"HSE06": 203, "DD-r²SCAN": 185, "r²SCAN": 176}, "elastic_constants_in_HSE06_GPa": {"C11": 344, "C12": 177, "C13": 107, "C15": 45, "C22": 393, "C23": 170, "C25": -6, "C33": 293, "C35": 1, "C44": 87, "C46": -10, "C55": 92, "C66": 130}, "band_gap_eV": {"HSE06": 5.3, "DD-r²SCAN": 6.02, "r²SCAN": 4.15}, "gap_under_pressure_meV_per_GPa": {"HSE06": -3.6, "DD-r²SCAN": 1.9, "r²SCAN": 0.8}, "dipole_to_add_per_unit_charge_for_the_conduction_band_in_HSE06_eV": [0.1, 3.7, -3.5, 0.0, -2.1, 0.0]}, "states": [{"charge": 2, "net_spin_μB": 0, "structure_in_HSE06": {"point_group_within_0.1_Å": "1", "in_words": "One O lies between the sites, with 1 O at 1.45 Å and 2 Zr at 2.15 to 2.26 Å. One O lies between the sites, with 2 O at 1.42 to 1.43 Å and 1 Zr at 2.31 Å. The host's other largest moves are O by 0.51 Å and O by 0.44 Å.", "nearest_atoms_Å": ["O -0.07 1.13 1.54", "O 0.10 -1.07 -1.59", "O 0.20 -0.23 -0.45", "O -0.22 -2.38 -1.16", "O -0.54 0.51 2.76", "Zr 0.96 -0.76 1.73", "Zr -2.05 2.01 2.19", "Zr -1.86 -1.00 -0.37"]}, "Bader_charges_and_volumes_in_HSE06": "O -0.71 e and 10.7 Å³; O -0.15 e and 7.8 Å³; the perfect host's O -1.36 e and 12.7 Å³; the perfect host's Zr +2.73 e and 9.8 Å³", "elastic_dipole_eV": {"HSE06": [7.8, 12.6, 13.9, 2.4, 1.9, -3.7], "DD-r²SCAN": [6.9, 12.5, 12.4, 2.8, 2.1, -4.0], "r²SCAN": [7.4, 12.4, 12.1, 2.7, 2.0, -3.9]}, "relaxation_volume_Å3": {"HSE06": 8.6, "DD-r²SCAN": 8.2, "r²SCAN": 8.7}, "relaxation_volume_with_the_Fermi_level_at_the_conduction_band_Å3": {"HSE06": 7.5, "DD-r²SCAN": 8.8, "r²SCAN": 8.9}, "slopes_of_the_formation_energy": {"meV_per_%_of_biaxial_strain": {"(0 0 1)": {"HSE06": -65, "DD-r²SCAN": -60, "r²SCAN": -68}}, "meV_per_%_of_strain_under_uniaxial_stress": {"[1 0 0]": {"HSE06": 0, "DD-r²SCAN": 1, "r²SCAN": -4}}}}, {"charge": 1, "net_spin_μB": 1, "structure_in_HSE06": {"point_group_within_0.04_Å": "1", "in_words": "One O has 1 O at 1.44 Å and 3 Zr at 2.19 to 2.29 Å, and lies 0.75 Å from a site of O, which in the perfect crystal has 3 neighbours at a mean 2.08 Å. One O has 1 O at 1.44 Å, 1 Zr at 2.13 Å and 1 Zr at 2.35 Å, and lies 0.71 Å from a site of O, which in the perfect crystal has 3 neighbours at a mean 2.08 Å. One O lies between the sites, with 1 O at 1.34 Å and 1 Zr at 2.22 Å. The largest moments, in μB, are 0.54 on O and 0.17 on O.", "nearest_atoms_Å": ["O -0.39 -1.89 -0.21", "O 0.26 -0.73 -0.78", "O 0.10 2.61 1.04", "O 0.30 1.41 0.49", "Zr -1.44 0.10 0.21", "Zr 1.81 2.87 -0.35", "Zr 1.72 -2.49 -0.23", "Zr -0.77 -2.02 -2.47"]}, "Bader_charges_and_volumes_in_HSE06": "O -0.71 e and 9.6 Å³; O -0.71 e and 10.3 Å³; O -0.32 e and 9.0 Å³", "elastic_dipole_eV": {"HSE06": [8.6, 13.2, 13.3, -2.3, 2.3, 2.8], "DD-r²SCAN": [8.8, 13.0, 13.6, -2.3, 2.3, 2.9], "r²SCAN": [8.8, 12.7, 12.9, -2.0, 2.2, 2.7]}, "relaxation_volume_Å3": {"HSE06": 8.7, "DD-r²SCAN": 9.4, "r²SCAN": 9.6}, "relaxation_volume_with_the_Fermi_level_at_the_conduction_band_Å3": {"HSE06": 8.1, "DD-r²SCAN": 9.7, "r²SCAN": 9.7}, "slopes_of_the_formation_energy": {"meV_per_%_of_biaxial_strain": {"(0 0 1)": {"HSE06": -84, "DD-r²SCAN": -72, "r²SCAN": -78}}, "meV_per_%_of_strain_under_uniaxial_stress": {"[1 0 0]": {"HSE06": -4, "DD-r²SCAN": -14, "r²SCAN": -15}}}}], "levels": [{"transition": "(+2/+1)", "above_the_valence_band_eV": {"HSE06": 1.24, "DD-r²SCAN": 1.46, "r²SCAN": 0.32}, "growth_of_its_distance_from_the_valence_band_meV_per_GPa": {"HSE06": 0, "DD-r²SCAN": 8, "r²SCAN": 6}, "growth_of_its_distance_from_the_conduction_band_meV_per_GPa": {"HSE06": -4, "DD-r²SCAN": -6, "r²SCAN": -5}}], "agreement_of_the_methods": "Each of the defect's volumes and slopes has 3 methods. Of the 9 that aren't close to zero, they agree on every sign, and their range is a median 16% of the largest size. They agree on the order of the charges' volumes.", "series_in_HSE06": {"hydrostatic_pressure": {"volume_change_%": [-1.5, 0.0, 1.5], "pressure_GPa": [2.91, 0.0, -3.05], "band_gap_eV": [5.294, 5.296, 5.311], "charge_+2": {"change_in_formation_energy_meV": [161, 0, -178], "the_same_at_the_conduction_band_meV": [156, 0, -148], "mean_distance_from_O_to_its_1_nearest_O_Å": [1.449, 1.45, 1.45], "mean_distance_from_O_to_its_2_nearest_O_Å": [1.42, 1.422, 1.423]}, "charge_+1": {"change_in_formation_energy_meV": [171, 0, -165], "the_same_at_the_conduction_band_meV": [169, 0, -151], "mean_distance_from_O_to_its_1_nearest_O_Å": [1.411, 1.41, 1.409]}, "(+2/+1)_above_the_valence_band_eV": [1.25, 1.24, 1.252]}, "biaxial_strain_on_(0 0 1)": {"strain_%": [-2.0, -1.0, 0.0, 1.0, 2.0], "stress_GPa": [-8.19, -4.09, 0.0, 3.97, 7.74], "volume_change_per_unit_strain": 1.05, "band_gap_eV": [5.553, 5.396, 5.296, 5.226, 5.17], "rise_of_the_valence_top_beyond_its_mean_slope_meV": [-42, -12, 0, -10, -36], "charge_+2": {"change_in_formation_energy_meV": [135, 60, 0, -69, -144], "the_same_at_the_conduction_band_meV": [649, 259, 0, -209, -396], "mean_distance_from_O_to_its_1_nearest_O_Å": [1.452, 1.451, 1.45, 1.449, 1.448], "mean_distance_from_O_to_its_2_nearest_O_Å": [1.418, 1.42, 1.422, 1.423, 1.424]}, "charge_+1": {"change_in_formation_energy_meV": [180, 83, 0, -86, -176], "the_same_at_the_conduction_band_meV": [437, 183, 0, -156, -302], "mean_distance_from_O_to_its_1_nearest_O_Å": [1.407, 1.408, 1.41, 1.411, 1.413]}, "(+2/+1)_above_the_valence_band_eV": [1.285, 1.263, 1.24, 1.223, 1.208]}, "uniaxial_stress_along_[1 0 0]": {"strain_%": [-1.0, 0.0, 1.0], "stress_GPa": [-2.3, 0.0, 2.43], "volume_change_per_unit_strain": 0.47, "band_gap_eV": [5.296, 5.296, 5.285], "charge_+2": {"change_in_formation_energy_meV": [3, 0, -5], "the_same_at_the_conduction_band_meV": [3, 0, -27], "mean_distance_from_O_to_its_1_nearest_O_Å": [1.449, 1.45, 1.45], "mean_distance_from_O_to_its_2_nearest_O_Å": [1.422, 1.422, 1.422]}, "charge_+1": {"change_in_formation_energy_meV": [9, 0, -3], "the_same_at_the_conduction_band_meV": [9, 0, -14], "mean_distance_from_O_to_its_1_nearest_O_Å": [1.41, 1.41, 1.41]}, "(+2/+1)_above_the_valence_band_eV": [1.246, 1.24, 1.241]}}, "run_times": ["HSE06 relaxation and search for lower states of the perfect supercell, in the DFT code (144 atoms): 37 s on one H200.", "HSE06 relaxation and search for lower states, in the DFT code, 2 runs (146 atoms): 39 to 40 s each on one H200.", "HSE06 relaxations and searches for lower states under strain of the perfect supercell, in the DFT code, 2 runs (144 atoms): 54 to 107 s each on one H100.", "HSE06 relaxations and searches for lower states under strain of the perfect supercell, in the DFT code (144 atoms): 51 s on one H200.", "HSE06 relaxations and searches for lower states under strain, in the DFT code, 2 runs (146 atoms): 222 to 228 s each on one H200.", "DD-r²SCAN relaxation and search for lower states of the perfect supercell, in the DFT code (144 atoms): 49 s on one H200.", "DD-r²SCAN relaxation and search for lower states, in the DFT code, 2 runs (146 atoms): 45 to 48 s each on one H200.", "r²SCAN relaxation and search for lower states of the perfect supercell, in the DFT code (144 atoms): 147 s on 8 vCPUs (AMD EPYC).", "r²SCAN relaxation and search for lower states, in the DFT code, 2 runs (146 atoms): 259 to 421 s each on 8 vCPUs (AMD EPYC, Intel Xeon)."]}